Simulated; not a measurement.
{"material": "P2₁/m TiS₃(101) on R-3m CdCN₂(01-12)", "family": "junctions of semiconductors and insulators", "design": {"substrate": "CdCN2", "film": "TiS3", "fit": 1}, "method": "One abrupt interface between two stoichiometric slabs in vacuum, at 0 K, with the film strained to the substrate. Indices are on the axes of each space group's standard setting. Each crystal was relaxed beforehand in r²SCAN+rVV10 in VASP. The learned potential PET-MAD ranked its faces and endings, and with D3 chose the arrangement, and but for magnetic metals and some other magnets set the film's thinning and inner displacements and each slab's far face, which DFT holds as they are. r²SCAN+rVV10 in our DFT code (PAW, 480 eV, dipole correction) relaxed up to 6 Å on each side of the interface, and the same atoms of each slab alone, for up to three pairs of endings. The values are those of the pair with the highest work of separation less the cost of its two cuts, which is the potential's less what the bare slabs gain in DFT. Band edges are those of the unstrained bulk crystals in HSE06, plus any spin–orbit shift from r²SCAN in VASP, lined up by the atoms' potentials in each slab's middle, and followed to the interface along any field there.", "check_against_measurements": {"summary": "The valence offsets were compared with published measurements on 103 pairs, whatever face was measured, and the conduction offsets on 40, many of them derived from measured gaps. They were 0.91 and 0.93 eV off (root mean square). Half of the valence offsets were within 0.38 eV, but 19 missed by over 1 eV, and the worst by 3.9 eV. Sorted afterwards, those with a face that is said to be made neutral by a partly filled plane, or with a warning of a field, did no better than predicting no change, and those with a gap of over 6 eV were about 1.2 eV off. The work and the dipole are unchecked. About a fifth of the library was added after this comparison: most of its magnets, ordered alloys and semimetals, every crystal of over 24 atoms, and those with Pr, Nd or a noble gas.", "properties": {"valence offset": {"bar": "missed, with a mean error in a change of 0.92 eV, against a bar of 0.35 and 1.76 for predicting no change", "least_change_taken_as_resolved": "0.95 eV"}, "conduction offset": {"bar": "missed, with a mean error in a change of 0.70 eV, against a bar of 0.35 and 1.42 for predicting no change", "least_change_taken_as_resolved": "0.95 eV"}}}, "known_limit": "Our DFT code often warns that a k-mesh, which is shifted off Γ, lacks the crystal's symmetry. For 107 bulk crystals with that warning, the HSE06 gaps were within 0.1 eV of VASP's. Its effect on the slabs is untested.", "warnings": ["Nothing tests how far the two crystals would react in time, or whether this interface could be grown. Other faces, endings or oxygen contents can give very different values."], "caution": "Some of these results are doubtful; see the notes after them.", "substrate": {"formula": "CdCN2", "space_group": "R-3m", "lattice_lengths_A": [3.533, 3.533, 14.586], "face": "(01-12)", "cells_in_the_ending": 1, "outer_planes_before_relaxing": "N, CdC at 0.5 Å, N at 1.0 Å, N at 2.8 Å", "on_the_relaxed_bare_face": "each element's outermost atom lies at a depth of 0.0 Å for N, 0.3 Å for C and 0.4 Å for Cd", "hse06_gap_eV": 3.6, "r2scan_rvv10_gap_without_spin_orbit_coupling_eV": 2.73, "spin_orbit_coupling_included": true, "bare_ionisation_energy_eV": 5.71, "bare_electron_affinity_eV": 2.11}, "film": {"formula": "TiS3", "space_group": "P2_1/m", "lattice_lengths_A": [4.988, 3.403, 8.81], "face": "(101)", "cells_in_the_ending": 1, "outer_planes_before_relaxing": "S₂, TiS at 1.2 Å, TiS at 1.7 Å, S₂ at 2.8 Å", "on_the_relaxed_bare_face": "each element's outermost atom lies at a depth of 0.0 Å for S and 1.3 Å for Ti", "note": "The lattice lengths are the unstrained crystal's, and the bare levels the strained film's.", "hse06_gap_eV": 1.09, "r2scan_rvv10_gap_without_spin_orbit_coupling_eV": 0.49, "spin_orbit_coupling_included": false, "bare_ionisation_energy_eV": 5.82, "bare_electron_affinity_eV": 4.73}, "fit": "1 cell of TiS₃(101) on 2 of CdCN₂(01-12), with [010] along [2-1-10], in 37.3 Å² and 104 atoms; the film is strained by +3.8% and −1.2% in the plane and −0.9% along its normal", "values": {"valence_offset_eV": -0.35, "conduction_offset_eV": -2.86, "work_of_separation_J_per_m2": 0.4, "shortest_distance_across_A": 2.81, "interface_dipole_eV": -0.24, "alignment": "staggered (type II), with the lower conduction edge in TiS₃ and the higher valence edge in CdCN₂"}, "standard_errors": {"valence_offset_eV": 0.2, "conduction_offset_eV": 0.2, "interface_dipole_eV": 0.2}, "definitions": {"valence_offset_eV": "The film's valence edge less the substrate's.", "conduction_offset_eV": "The film's conduction edge less the substrate's.", "work_of_separation_J_per_m2": "The energy to part the interface into two relaxed slabs, with the film still strained.", "shortest_distance_across_A": "The shortest distance between an atom of the substrate and one of the film.", "interface_dipole_eV": "How far joining raises the film's levels against the substrate's, from where a common vacuum level puts them.", "standard_errors": "Rough allowances for tied endings, a field in a slab, charge in r²SCAN's bands or a semimetal's gap on the k-mesh. They aren't statistical, and leave out the method's own error."}, "search": ["the learned potential PET-MAD, with D3's dispersion, relaxed 32 placings of 2 pairs of endings, and has a work of separation of 0.41 J/m² for this one", "CdCN₂ ends, before relaxing and in one cell of its face, in N, CdC at 0.5 Å, N at 1.0 Å, N at 2.8 Å", "TiS₃ ends, before relaxing and in one cell of its face, in S₂, TiS at 1.2 Å, TiS at 1.7 Å, S₂ at 2.8 Å"], "other_endings": ["in the same DFT with TiS₃ ending in S, TiS at 1.7 Å, S at 2.7 Å (the cut goes through a plane of S₂, and leaves it partly filled, with S), which ranks 0.20 J/m² behind: valence offset −0.42 eV, conduction offset −2.93 eV, dipole −0.39 eV and work of separation 0.26 J/m², with a bare ionisation energy of 5.73 eV for TiS₃ and S–Cd nearest across (its joined cell's furthest atom, of S, moved 0.54 Å; less sure, for charge in r²SCAN's own bands)"], "bonding": "shortest distance across 2.81 Å (S–Cd, the film's atom first); contacts within 1.17 times their covalent radii and 0.7 Å of both atoms' shortest: S–Cd 2.7 per nm² at 2.81 Å", "structure": {"cell_A": [[3.533, 0.0, 0.0], [0.0, 10.545, 0.0], [0.0, 0.0, 56.0]], "symbols": "N Cd C N N Cd C N N Cd C N N Cd C N N Cd C N N Cd C N N Cd C N N Cd C N N Cd C N N Cd C N N Cd C N N Cd C N N Cd C N N Cd C N S S Ti S S Ti S S S S Ti S S Ti S S S S Ti S S Ti S S S S Ti S S Ti S S S S Ti S S Ti S S S S Ti S S Ti S S", "substrate_atoms": 56, "positions_from_the_learned_potential_A": [[1.77, 1.88, 6.51], [0.0, 3.27, 6.91], [1.77, 0.7, 6.82], [1.77, 4.78, 7.16], [3.53, 3.13, 9.26], [1.77, 4.62, 9.59], [3.53, 1.98, 9.67], [0.0, 0.82, 10.07], [1.77, 4.31, 11.96], [0.0, 0.54, 12.43], [1.77, 3.17, 12.43], [1.77, 2.04, 12.91], [3.53, 0.22, 14.78], [1.77, 1.72, 15.25], [0.0, 4.36, 15.25], [0.0, 3.22, 15.73], [1.77, 1.4, 17.6], [0.0, 2.91, 18.07], [1.77, 0.27, 18.07], [1.77, 4.41, 18.55], [0.0, 2.64, 20.42], [1.77, 4.1, 20.94], [3.53, 1.48, 20.84], [3.53, 0.33, 21.25], [1.77, 3.84, 23.37], [3.53, 0.13, 23.61], [1.77, 2.66, 23.75], [1.76, 1.5, 24.13], [1.77, 7.15, 6.51], [0.0, 8.54, 6.91], [1.77, 5.98, 6.82], [1.77, 10.06, 7.16], [3.53, 8.4, 9.26], [1.77, 9.89, 9.59], [3.53, 7.25, 9.67], [0.0, 6.09, 10.07], [1.77, 9.58, 11.96], [0.0, 5.81, 12.43], [1.77, 8.45, 12.43], [1.77, 7.31, 12.91], [3.53, 5.49, 14.78], [1.77, 6.99, 15.25], [0.0, 9.63, 15.25], [0.0, 8.5, 15.73], [1.77, 6.68, 17.6], [0.0, 8.18, 18.07], [1.77, 5.54, 18.07], [1.77, 9.68, 18.55], [3.53, 7.86, 20.42], [1.76, 9.36, 20.87], [0.0, 6.71, 20.86], [0.0, 5.57, 21.3], [1.76, 9.2, 23.22], [0.01, 5.35, 23.73], [1.77, 7.99, 23.51], [1.78, 6.82, 23.8], [0.05, 7.08, 49.49], [1.82, 9.78, 49.24], [0.05, 0.47, 48.14], [1.81, 2.28, 48.43], [0.05, 5.84, 47.88], [1.82, 7.63, 47.8], [0.05, 8.99, 46.72], [1.81, 1.35, 46.61], [0.04, 4.22, 45.43], [1.82, 6.92, 45.23], [0.05, 8.34, 44.22], [1.82, 10.13, 44.15], [0.05, 2.99, 43.82], [1.81, 4.78, 43.75], [0.05, 6.18, 42.73], [1.81, 8.88, 42.55], [0.05, 1.4, 41.38], [1.82, 4.11, 41.2], [0.05, 5.51, 40.18], [1.82, 7.3, 40.1], [0.05, 0.16, 39.77], [1.81, 1.95, 39.7], [0.05, 3.35, 38.68], [1.81, 6.05, 38.5], [0.05, 9.11, 37.33], [1.82, 1.28, 37.15], [0.05, 2.68, 36.13], [1.82, 4.47, 36.05], [0.05, 7.87, 35.72], [1.81, 9.66, 35.65], [0.05, 0.52, 34.63], [1.81, 3.22, 34.45], [0.05, 6.28, 33.28], [1.82, 8.99, 33.1], [0.05, 10.39, 32.08], [1.82, 1.64, 32.0], [0.05, 5.04, 31.68], [1.81, 6.83, 31.6], [0.05, 8.23, 30.6], [1.82, 0.41, 30.4], [0.04, 3.24, 29.1], [1.81, 6.16, 29.07], [0.05, 7.57, 28.03], [1.82, 9.34, 28.04], [0.04, 2.37, 27.23], [1.81, 4.15, 27.61], [0.05, 5.44, 26.5], [1.82, 8.2, 26.36]], "relaxed_positions_A": [[1.77, 1.88, 6.51], [0.0, 3.27, 6.91], [1.77, 0.7, 6.82], [1.77, 4.78, 7.16], [3.53, 3.13, 9.26], [1.77, 4.62, 9.59], [3.53, 1.98, 9.67], [0.0, 0.82, 10.07], [1.77, 4.31, 11.96], [0.0, 0.54, 12.43], [1.77, 3.17, 12.43], [1.77, 2.04, 12.91], [3.53, 0.22, 14.78], [1.77, 1.72, 15.25], [0.0, 4.36, 15.25], [0.0, 3.22, 15.73], [1.77, 1.4, 17.6], [0.0, 2.91, 18.07], [1.77, 0.27, 18.07], [1.77, 4.41, 18.55], [0.0, 2.64, 20.42], [1.77, 4.11, 20.92], [3.53, 1.49, 20.85], [3.53, 0.34, 21.29], [1.77, 3.83, 23.35], [3.53, 0.14, 23.62], [1.77, 2.66, 23.77], [1.76, 1.51, 24.18], [1.77, 7.15, 6.51], [0.0, 8.54, 6.91], [1.77, 5.98, 6.82], [1.77, 10.06, 7.16], [3.53, 8.4, 9.26], [1.77, 9.89, 9.59], [3.53, 7.25, 9.67], [0.0, 6.09, 10.07], [1.77, 9.58, 11.96], [0.0, 5.81, 12.43], [1.77, 8.45, 12.43], [1.77, 7.31, 12.91], [3.53, 5.49, 14.78], [1.77, 6.99, 15.25], [0.0, 9.63, 15.25], [0.0, 8.5, 15.73], [1.77, 6.68, 17.6], [0.0, 8.18, 18.07], [1.77, 5.54, 18.07], [1.77, 9.68, 18.55], [3.53, 7.87, 20.43], [1.76, 9.38, 20.87], [0.0, 6.72, 20.87], [0.0, 5.58, 21.32], [1.76, 9.2, 23.23], [0.01, 5.36, 23.69], [1.77, 8.0, 23.52], [1.78, 6.83, 23.85], [0.05, 7.06, 49.51], [1.82, 9.76, 49.25], [0.05, 0.45, 48.15], [1.81, 2.26, 48.45], [0.05, 5.81, 47.9], [1.81, 7.61, 47.82], [0.05, 8.97, 46.73], [1.81, 1.33, 46.62], [0.04, 4.2, 45.44], [1.82, 6.9, 45.24], [0.05, 8.32, 44.24], [1.82, 10.11, 44.16], [0.05, 2.96, 43.83], [1.81, 4.76, 43.76], [0.05, 6.15, 42.74], [1.81, 8.86, 42.56], [0.05, 1.38, 41.39], [1.81, 4.09, 41.21], [0.05, 5.49, 40.19], [1.82, 7.28, 40.11], [0.05, 0.13, 39.79], [1.81, 1.93, 39.71], [0.05, 3.33, 38.69], [1.81, 6.03, 38.51], [0.05, 9.09, 37.34], [1.81, 1.26, 37.16], [0.05, 2.66, 36.14], [1.82, 4.45, 36.07], [0.05, 7.85, 35.74], [1.81, 9.64, 35.66], [0.05, 0.5, 34.64], [1.81, 3.2, 34.46], [0.05, 6.26, 33.29], [1.81, 8.97, 33.11], [0.05, 10.37, 32.09], [1.82, 1.62, 32.02], [0.05, 5.02, 31.69], [1.81, 6.81, 31.61], [0.05, 8.22, 30.6], [1.81, 0.4, 30.4], [0.04, 3.21, 29.08], [1.81, 6.12, 29.08], [0.05, 7.55, 28.03], [1.81, 9.33, 28.03], [0.05, 2.34, 27.22], [1.81, 4.12, 27.57], [0.04, 5.42, 26.5], [1.81, 8.16, 26.35]], "largest_force_eV_per_A": 0.035}, "notes_on_the_results": {"warnings": ["In r²SCAN's narrower gaps the two crystals' bands overlap, so charge that passes between them may make the offsets too small."]}, "run_times": ["structure search with the learned potential PET-MAD and D3 (104 atoms): 383 s on 16 vCPUs (AMD EPYC).", "r²SCAN+rVV10 potentials and edges of a bulk crystal in our DFT code, 2 runs (4 to 8 atoms): 4 s each on 16 vCPUs (AMD EPYC).", "HSE06 band edges of a bulk crystal in our DFT code, 2 runs (4 to 8 atoms): 6 s each on 16 vCPUs (AMD EPYC).", "r²SCAN+rVV10 relaxation of a slab in our DFT code, 5 runs (48 to 104 atoms): 39 to 407 s each on 16 vCPUs (Intel Xeon).", "r²SCAN+rVV10 single point of a slab in our DFT code, 5 runs (48 to 104 atoms): 14 to 84 s each on 16 vCPUs (AMD EPYC, Intel Xeon)."]}